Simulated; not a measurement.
{"property": "how strain changes a point defect's energies", "host": "monoclinic ZrO2", "formula": "ZrO2", "defect": "Mn on a site of Zr", "symbol": "Mn_Zr", "method": "Plane-wave PAW DFT, in a supercell of 144 sites with one k-point away from Γ, Gaussian smearing of 0.01 eV and no symmetry, at 0 K and without vibrations, dispersion or spin–orbit coupling. Each charge starts from its own lowest site, structure and spin, which a search of many sites, rebonded shapes and random moves had found in r²SCAN and HSE06, without strain. HSE06 relaxed the atoms to 0.005 eV/Å without strain, and to 0.01 at each strain of the series. DD-r²SCAN and r²SCAN each moved the atoms again, without strain. Each method has its own lattice and elastic constants, and its cutoff's middle is 510 eV in HSE06, 570 eV in DD-r²SCAN and 570 eV in r²SCAN. DD-r²SCAN is a dielectric-dependent global hybrid on r²SCAN, whose 20.6% of exact exchange is the inverse of r²SCAN's optical permittivity. Each relaxed cell was searched for lower electronic states, with an open shell's net spin held. A strained one starts from the unstrained structure and magnetic order, so another form may come lower under strain. Dipoles come from the stress less the perfect supercell's, averaged over the defect's own symmetry. Charged formation energies have Kumagai and Oba's correction, with r²SCAN's static permittivity and its slope in the strain. Their dipoles take the band edge's own slope, in place of the program's estimated offset.", "known_error": "Against measurements, and as a share of their mean size, HSE06 missed the volumes of 12 dopants in Si, Ge, GaAs and diamond by 20% on average, the pressure shifts of 16 levels in Si, Ge, GaAs and InP by 19%, and the traceless dipoles of 6 defects in Si and diamond by 26%, with every clear sign right. Most of those levels' shifts are largely the band's own. No other host was checked, and so no oxide or nitride.", "definitions": "Strain and stress are positive in tension. The conventional cell's a lies along x and its b in the plane of x and y, and tensors are listed as xx, yy, zz, yz, xz and xy. The elastic dipole is minus the formation energy's slope in the strain, with the atoms' chemical potentials fixed. The relaxation volume is that energy's slope in the pressure, where 1 Å³ is 6.24 meV/GPa. It's the crystal's change of volume at a fixed number of sites. An atom's listed neighbours are only its nearest, and may leave out bonds that are over about a tenth longer. A charged defect's values depend on where its electrons go, and have the Fermi level tied to the valence band's top unless they name the conduction band. Where a strain splits either edge, dipoles and slopes take its mean, while the series takes the highest valence state and the lowest conduction one. Under biaxial strain the crystal is a film on the named plane with a free face, and under uniaxial stress a bar along the named direction with free sides, both by linear elasticity. The values hold only for the printed form and its copies under the host's symmetry. Any form on an unlike site or along an unlike bond wasn't strained, though it can lie close in energy and have slopes of the other sign.", "notes": ["By the search it can also take the charge +1 and +2, at which it wasn't strained.", "All the methods share a supercell and k-point that needn't have the host's symmetry. Where an unpaired electron has nearly equal orbitals to choose from, that can pick one or turn the dipole."], "host_crystal": {"space_group": "P2_1/c", "a_b_c_Å": {"HSE06": [5.15, 5.197, 5.323], "DD-r²SCAN": [5.135, 5.199, 5.305], "r²SCAN": [5.153, 5.225, 5.33]}, "β_in_HSE06_degrees": 99.6, "volume_per_atom_Å3": {"HSE06": 11.71, "DD-r²SCAN": 11.65, "r²SCAN": 11.8}, "bulk_modulus_GPa": {"HSE06": 203, "DD-r²SCAN": 185, "r²SCAN": 176}, "elastic_constants_in_HSE06_GPa": {"C11": 344, "C12": 177, "C13": 107, "C15": 45, "C22": 393, "C23": 170, "C25": -6, "C33": 293, "C35": 1, "C44": 87, "C46": -10, "C55": 92, "C66": 130}, "band_gap_eV": {"HSE06": 5.3, "DD-r²SCAN": 6.02, "r²SCAN": 4.15}, "gap_under_pressure_meV_per_GPa": {"HSE06": -3.6, "DD-r²SCAN": 1.9, "r²SCAN": 0.8}, "dipole_to_add_per_unit_charge_for_the_conduction_band_in_HSE06_eV": [0.1, 3.7, -3.5, 0.0, -2.1, 0.0]}, "states": [{"charge": 0, "net_spin_μB": 3, "structure_in_HSE06": {"point_group_within_0.04_Å": "1", "in_words": "One Mn has 6 O at 1.83 to 2.15 Å, and lies 0.31 Å from a site of Zr, which in the perfect crystal has 7 neighbours at a mean 2.15 Å. The host's other largest moves are O by 0.32 Å. The largest moments, in μB, are 2.95 on Mn.", "nearest_atoms_Å": ["Mn 0.00 0.00 0.00", "O -1.53 -1.01 -0.06", "O -0.63 0.71 -1.58", "O -0.92 1.41 0.92", "O 1.11 -1.40 -0.95", "O 1.57 1.13 -0.62", "O 0.77 -1.21 1.59", "O 1.43 1.31 2.11"]}, "Bader_charges_and_volumes_in_HSE06": "Mn +2.06 e and 7.2 Å³; the perfect host's O -1.36 e and 12.7 Å³; the perfect host's Zr +2.73 e and 9.8 Å³", "elastic_dipole_eV": {"HSE06": [-8.0, -13.5, -4.7, 0.9, 2.7, 5.7], "DD-r²SCAN": [-7.8, -14.6, -3.9, 1.0, 2.4, 6.0], "r²SCAN": [-7.2, -13.6, -3.6, 0.9, 2.2, 5.7]}, "relaxation_volume_Å3": {"HSE06": -6.1, "DD-r²SCAN": -5.5, "r²SCAN": -5.4}, "slopes_of_the_formation_energy": {"meV_per_%_of_biaxial_strain": {"(0 0 1)": {"HSE06": 181, "DD-r²SCAN": 194, "r²SCAN": 180}}, "meV_per_%_of_strain_under_uniaxial_stress": {"[1 0 0]": {"HSE06": 33, "DD-r²SCAN": 26, "r²SCAN": 25}}}}, {"charge": -1, "net_spin_μB": 4, "structure_in_HSE06": {"point_group_within_0.04_Å": "1", "in_words": "One Mn has 2 O at 1.88 to 1.92 Å and 4 O at 2.08 to 2.26 Å, and lies 0.26 Å from a site of Zr, which in the perfect crystal has 7 neighbours at a mean 2.15 Å. The largest moments, in μB, are 3.73 on Mn.", "nearest_atoms_Å": ["Mn 0.00 0.00 0.00", "O -1.59 1.01 -0.10", "O -0.67 -0.75 -1.64", "O 1.60 -1.13 -0.70", "O 0.76 1.26 1.54", "O -1.07 -1.61 0.97", "O 1.27 1.53 -1.07"]}, "Bader_charges_and_volumes_in_HSE06": "Mn +1.90 e and 8.2 Å³", "elastic_dipole_eV": {"HSE06": [1.1, -4.2, -2.3, -3.1, -0.4, -0.9], "DD-r²SCAN": [1.4, -5.1, -0.8, -2.9, -0.5, -0.7], "r²SCAN": [1.2, -4.9, -0.9, -2.7, -0.4, -0.7]}, "relaxation_volume_Å3": {"HSE06": -0.9, "DD-r²SCAN": 0.2, "r²SCAN": 0.0}, "relaxation_volume_with_the_Fermi_level_at_the_conduction_band_Å3": {"HSE06": -0.3, "DD-r²SCAN": -0.1, "r²SCAN": -0.1}, "slopes_of_the_formation_energy": {"meV_per_%_of_biaxial_strain": {"(0 0 1)": {"HSE06": 8, "DD-r²SCAN": 27, "r²SCAN": 26}}, "meV_per_%_of_strain_under_uniaxial_stress": {"[1 0 0]": {"HSE06": -33, "DD-r²SCAN": -39, "r²SCAN": -35}}}}, {"charge": -2, "net_spin_μB": 5, "structure_in_HSE06": {"point_group_within_0.04_Å": "1", "in_words": "One Mn has 7 O at 2.09 to 2.45 Å, and lies on a site of Zr, which in the perfect crystal has 7 neighbours at a mean 2.15 Å. The largest moments, in μB, are 4.55 on Mn.", "nearest_atoms_Å": ["Mn 0.00 0.00 0.00", "O -1.75 1.10 -0.33", "O -1.15 -1.60 0.76", "O 0.75 1.47 1.47", "O -0.73 -0.74 -1.98", "O 1.70 -1.20 -1.04", "O 1.22 1.58 -1.24", "O 1.26 -1.17 1.74"]}, "Bader_charges_and_volumes_in_HSE06": "Mn +1.57 e and 9.8 Å³", "elastic_dipole_eV": {"HSE06": [9.7, 2.7, -0.6, 0.0, 0.0, 0.3], "DD-r²SCAN": [10.5, 2.0, 1.5, 0.0, -0.3, 0.3], "r²SCAN": [9.4, 1.1, 1.0, 0.0, -0.2, 0.2]}, "relaxation_volume_Å3": {"HSE06": 3.1, "DD-r²SCAN": 4.8, "r²SCAN": 4.2}, "relaxation_volume_with_the_Fermi_level_at_the_conduction_band_Å3": {"HSE06": 4.3, "DD-r²SCAN": 4.1, "r²SCAN": 4.0}, "slopes_of_the_formation_energy": {"meV_per_%_of_biaxial_strain": {"(0 0 1)": {"HSE06": -129, "DD-r²SCAN": -111, "r²SCAN": -96}}, "meV_per_%_of_strain_under_uniaxial_stress": {"[1 0 0]": {"HSE06": -87, "DD-r²SCAN": -98, "r²SCAN": -90}}}}], "levels": [{"transition": "(0/-1)", "above_the_valence_band_eV": {"HSE06": 1.92, "DD-r²SCAN": 2.26, "r²SCAN": 1.78}, "growth_of_its_distance_from_the_valence_band_meV_per_GPa": {"HSE06": 32, "DD-r²SCAN": 35, "r²SCAN": 34}, "growth_of_its_distance_from_the_conduction_band_meV_per_GPa": {"HSE06": -36, "DD-r²SCAN": -33, "r²SCAN": -33}}, {"transition": "(-1/-2)", "above_the_valence_band_eV": {"HSE06": 2.8, "DD-r²SCAN": 3.1, "r²SCAN": 2.39}, "growth_of_its_distance_from_the_valence_band_meV_per_GPa": {"HSE06": 25, "DD-r²SCAN": 28, "r²SCAN": 26}, "growth_of_its_distance_from_the_conduction_band_meV_per_GPa": {"HSE06": -29, "DD-r²SCAN": -27, "r²SCAN": -25}}], "agreement_of_the_methods": "Each of the defect's volumes and slopes has 3 methods. Of the 14 that aren't close to zero, they differ on the sign of 1 (the volume of the charge -1), and their range is a median 12% of the largest size. They agree on the order of the charges' volumes.", "series_in_HSE06": {"hydrostatic_pressure": {"volume_change_%": [-1.5, 0.0, 1.5], "pressure_GPa": [2.91, 0.0, -3.05], "band_gap_eV": [5.294, 5.296, 5.311], "charge_0": {"change_in_formation_energy_meV": [-109, 0, 114], "mean_distance_from_Mn_to_its_5_nearest_O_Å": [1.924, 1.931, 1.938]}, "charge_-1": {"change_in_formation_energy_meV": [-7, 0, 21], "mean_distance_from_Mn_to_its_3_nearest_O_Å": [1.955, 1.96, 1.963]}, "charge_-2": {"change_in_formation_energy_meV": [76, 0, -52], "mean_distance_from_Mn_to_its_5_nearest_O_Å": [2.189, 2.196, 2.206]}, "(0/-1)_above_the_valence_band_eV": [2.024, 1.922, 1.829], "(-1/-2)_above_the_valence_band_eV": [2.882, 2.799, 2.727]}, "biaxial_strain_on_(0 0 1)": {"strain_%": [-2.0, -1.0, 0.0, 1.0, 2.0], "stress_GPa": [-8.19, -4.09, 0.0, 3.97, 7.74], "volume_change_per_unit_strain": 1.05, "band_gap_eV": [5.553, 5.396, 5.296, 5.226, 5.17], "rise_of_the_valence_top_beyond_its_mean_slope_meV": [-42, -12, 0, -10, -36], "charge_0": {"change_in_formation_energy_meV": [-392, -191, 0, 170, 318], "mean_distance_from_Mn_to_its_5_nearest_O_Å": [1.914, 1.922, 1.931, 1.94, 1.948]}, "charge_-1": {"change_in_formation_energy_meV": [-43, -9, 0, 4, -1], "mean_distance_from_Mn_to_its_3_nearest_O_Å": [1.976, 1.947, 1.96, 1.969, 1.977]}, "charge_-2": {"change_in_formation_energy_meV": [305, 145, 0, -122, -228], "mean_distance_from_Mn_to_its_5_nearest_O_Å": [2.164, 2.18, 2.196, 2.211, 2.224]}, "(0/-1)_above_the_valence_band_eV": [2.271, 2.104, 1.922, 1.756, 1.603], "(-1/-2)_above_the_valence_band_eV": [3.147, 2.953, 2.799, 2.673, 2.573]}, "uniaxial_stress_along_[1 0 0]": {"strain_%": [-1.0, 0.0, 1.0], "stress_GPa": [-2.3, 0.0, 2.43], "volume_change_per_unit_strain": 0.47, "band_gap_eV": [5.296, 5.296, 5.285], "charge_0": {"change_in_formation_energy_meV": [-31, 0, 35], "mean_distance_from_Mn_to_its_5_nearest_O_Å": [1.928, 1.931, 1.934]}, "charge_-1": {"change_in_formation_energy_meV": [33, 0, -32], "mean_distance_from_Mn_to_its_3_nearest_O_Å": [1.952, 1.96, 1.966]}, "charge_-2": {"change_in_formation_energy_meV": [87, 0, -88], "mean_distance_from_Mn_to_its_5_nearest_O_Å": [2.195, 2.196, 2.199]}, "(0/-1)_above_the_valence_band_eV": [1.986, 1.922, 1.855], "(-1/-2)_above_the_valence_band_eV": [2.854, 2.799, 2.743]}}, "run_times": ["HSE06 relaxation and search for lower states of the perfect supercell, in the DFT code (144 atoms): 37 s on one H200.", "HSE06 relaxation and search for lower states, in the DFT code, 3 runs (144 atoms): 25 to 31 s each on one H200.", "HSE06 relaxations and searches for lower states under strain of the perfect supercell, in the DFT code, 2 runs (144 atoms): 54 to 107 s each on one H100.", "HSE06 relaxations and searches for lower states under strain of the perfect supercell, in the DFT code (144 atoms): 51 s on one H200.", "HSE06 relaxations and searches for lower states under strain, in the DFT code, 3 runs (144 atoms): 152 to 203 s each on one H200.", "DD-r²SCAN relaxation and search for lower states of the perfect supercell, in the DFT code (144 atoms): 49 s on one H200.", "DD-r²SCAN relaxation and search for lower states, in the DFT code, 3 runs (144 atoms): 34 to 46 s each on one H200.", "r²SCAN relaxation and search for lower states of the perfect supercell, in the DFT code (144 atoms): 147 s on 8 vCPUs (AMD EPYC).", "r²SCAN relaxation and search for lower states, in the DFT code, 3 runs (144 atoms): 164 to 207 s each on 8 vCPUs (AMD EPYC)."]}